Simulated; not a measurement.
{"formula": "BaRh2(SeO3)4", "space_group": "P2/c", "property": "orbital make-up of the electronic states", "method": {"name": "r²SCAN, with Löwdin's projections of the states", "program": "our DFT code", "known_error": "In our tests on 61 crystals, our DFT code and VASP agreed within 0.05 eV on a centre and 1 point on a share nine times in ten, but another choice of orbitals often changes a share by 10 to 60% of itself, and typically moves a centre by 0.1 eV, or by 0.3 for an early metal's d and 0.7 for a metal's p."}, "notes": ["Our DFT code projects the states on free atoms' orbitals, made orthogonal by Löwdin's method, and our own script averages over energy, so counts and shares are approximate.", "A shell's centre is the mean energy of the middle 80% of its filled states, over all its element's atoms, and its marks are the means around their 10% and 90% points. Its count includes its share of the bonds, so a formally empty shell has one too.", "What a shell has below the lowest energy that is counted, as in the 2s bands of N, O and F, is left out, so its count can be short.", "Energies are from the valence-band top, and states are counted down to −12 eV, or −17 for Ba 5p. A shell may have gaps between its marks, so its centre is a mean and needn't be a level. Weight in a distant band can pull a mark far out, and the centre too.", "The shares of the highest filled and the lowest empty state are means over any states that are degenerate with them. Those within 0.3 eV can differ, since a flatter band nearby can outweigh that state.", "The rest of the states lies in shells that aren't named, such as most elements' outer s, or in no orbital, as between the atoms. Most metals' empty p shells aren't projected on, so their neighbours' counts and shares take in part of that weight.", "The empty d shell of Ba is projected on for the shares, and not for the counts.", "The d shell of Ba is wide enough to take in part of the neighbours' states, so its weight in the filled states can be too high.", "These states are calculated without spin–orbit coupling, which would split Ba 5p and Se 4p.", "The remaining notes are on the crystal's structure and ground state.", "In our tests on compounds of Rh, Ir, Pd, Pt or Au with oxygen or a halogen, the gap in r²SCAN was typically 30 to 50% narrower than HSE06's, which may itself be too wide."], "values": {"filled_shells": {"Ba 5p": {"electrons_per_atom": 5.9, "centre_eV": -11.5, "lower_mark_eV": -12.3, "upper_mark_eV": -10.4}, "Rh 4d": {"electrons_per_atom": 7.2, "centre_eV": -2.02, "lower_mark_eV": -6.1, "upper_mark_eV": -0.2}, "Se 4p": {"electrons_per_atom": 2.1, "centre_eV": -5.86, "lower_mark_eV": -7.4, "upper_mark_eV": -1.9}, "O 2p": {"electrons_per_atom": 4.8, "centre_eV": -3.94, "lower_mark_eV": -7.1, "upper_mark_eV": -1.6}}, "shares_within_0.3_eV_of_the_valence_band_top_percent": {"Rh 4d": 61, "O 2p": 34, "Se 4p": 2, "the rest": 3}, "shares_within_0.3_eV_of_the_conduction_band_bottom_percent": {"Rh 4d": 52, "O 2p": 22, "Se 4p": 12, "Ba 5d": 1, "the rest": 13}, "shares_of_the_highest_filled_state_percent": {"Rh 4d": 58, "O 2p": 39, "Se 4p": 1, "the rest": 2}, "shares_of_the_lowest_empty_state_percent": {"Rh 4d": 53, "O 2p": 20, "Se 4p": 12, "Ba 5d": 1, "the rest": 15}}, "structure": {"cell": {"a": 9.979, "b": 5.252, "c": 13.927, "beta": 130.86}, "sites": [["Ba", "2e", 0, 0.4181, 0.25], ["Rh", "2a", 0, 0, 0], ["Rh", "2b", 0.5, 0.5, 0], ["Se", "4g", 0.2493, 0.496, 0.0924], ["Se", "4g", 0.3537, 0.0139, 0.8215], ["O", "4g", 0.081, 0.3161, 0.9624], ["O", "4g", 0.1463, 0.0818, 0.187], ["O", "4g", 0.1886, 0.2109, 0.5208], ["O", "4g", 0.2939, 0.2922, 0.8497], ["O", "4g", 0.3508, 0.1816, 0.4188], ["O", "4g", 0.4301, 0.4403, 0.1072]], "relaxed_in": "r²SCAN", "starting_structure": "a guess, made by putting other elements into another crystal's structure, and relaxing or resizing it with learned potentials"}, "ground_state": {"method": "r²SCAN", "program": "our DFT code", "energy_above_hull_meV_per_atom": 0, "magnetic_order": "none"}, "notes_on_the_results": {"notes": ["The highest energy at which Ba 5p holds most of the states is −11.02 eV, and the next band begins 3.30 eV above that."]}, "run_times": {"this_property": ["Our DFT code, r²SCAN single point with density of states, 2 runs (38 atoms, 45 k-points, 396-point k-mesh for the density of states): 86 s to 1.8 min each on 16 vCPUs (AMD EPYC).", "Of these, the runs added for the analysis of the shells (methods run: r²SCAN) used 28 vCPU-minutes.", "Of these, the runs added for the analysis of the band edges (methods run: r²SCAN) used 23 vCPU-minutes.", "A calculation may also rest on runs that weren't added for it."]}}